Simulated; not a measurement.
{"property": "local vibrational modes of a defect", "host": "zinc-blende InP", "formula": "InP", "defect": "N on a site of P paired with an interstitial H", "symbol": "N_P–H_i", "charge": "0", "space_group_of_the_host": "F-43m", "series": ["Local modes of an interstitial H paired with another defect, in zinc-blende InP", "Local modes of N_P–H_i in zinc-blende InP, by charge", "Local modes of N_P–H_i(0) across hosts"], "method": "Every value is calculated by DFT, and not measured, in the plane-wave PAW program VASP 6.6.1, and is in the meta-GGA r²SCAN unless it's under another method's name. The cell has 64 sites, on the lattice of r²SCAN in our DFT code, with a shifted 2×2×2 k-mesh, a cutoff of 500 eV and the PAW files H_GW, In_d, N_GW_new and P_GW. Each run began with a rough one in PBEsol. The form and spin that it starts from were the lowest at this charge in HSE06, in a search of many sites, shapes and spins in our DFT code, on an earlier build, in which this charge is stable for some Fermi levels. That leaves out states whose carrier spreads into the host's bands. Such a search misses a lower form in about 4% of cases. r²SCAN relaxed that start, and moved each light atom (H#1 and N#2) by ±0.02 Å along three axes. The other force constants began as the perfect supercell's in r²SCAN, with guessed springs for new bonds. Those that a local mode needs were then calculated, by further moves along it, until at least 95% of it lay along calculated moves. That analysis is by our own code. To compare methods, r²SCAN, the screened hybrid HSE06 and the GGAs PBEsol and RPBE were each set to relax the defect in a cell of 64 sites with one k-point, and to move it there along the highest of those modes, up to three (only the highest of a degenerate set), allowing for a small change in their shape. All keep that one lattice. Each method's own would change its values. A stretch's anharmonic levels solve Schrödinger's equation on r²SCAN's curve along that mode alone. That leaves out its coupling to bends, rotation and the neighbours' own motion, which matters most for H between two atoms or in a strong hydrogen bond. There is no dispersion term, spin–orbit coupling, temperature or zero-point expansion of the lattice.", "lab_check": "For modes of H, r²SCAN passed a check against 43 measured lines, mostly stretches, in Si, Ge, III–V and II–VI compounds and oxides. Taking the anharmonic fundamental where one is given, it was 3.3% off on average and 12% at worst, and its changes between defects in one host were 15% off, with the right sign in all 61 that were over 3%. Ten of those stretches have only a harmonic value, which was 5% too high on average. With the same anharmonic shifts, HSE06 was about 4% off (mostly too high), PBEsol 6% (mostly too low) and RPBE 3%. For modes of heavier atoms, r²SCAN passed a check against 45 measured lines in semiconductors, with none in an oxide. It found no mode for one. Its harmonic values of the rest were 2.0% off on average and 9% at worst, and its changes between defects in one host were 8% off, with the right sign in 269 of the 270 that were over 3%. HSE06 was about 2% off, and PBEsol and RPBE 3 to 4% too low. Over both H and heavier atoms, 45 isotope shifts were 4.6% off. Most of the measured lines were read in abstracts, reviews and tables, and no mode in a gap of the host's bands was among them.", "known_error": "No larger cell was tried in this host. In silicon, a cell of this size with this k-mesh mostly gave wavenumbers up to 3% lower than one of 216 sites, and another structure for H beside Pt or Ag. Harder PAW files at 950 eV changed 115 defects' modes by 0.5% on average and 7% at most. Moving every atom changed three defects' by at most 0.2%. A mode near a band's edge can count as local in one cell and not in another, and one can be missed if it's weakly localised, above all in a gap, or if it lies mostly on a displaced neighbour. Under 1,000 cm⁻¹ HSE06's values, which come from its forces, are now and then rough. ", "definitions": "A local mode here lies outside the perfect crystal's phonon bands (over 1% above their top, or in a gap and 2.5% clear of them), and has at least 30% of its kinetic energy on the light atoms and their neighbours. The defect's other atoms may have modes of their own, which are given apart, and only where they were calculated and lie over 2% above the bands. The point group is that of the atoms within about 3 Å of the defect, to 0.05 Å. Modes that it makes degenerate are given as one, at their mean, since the cell's shape and its k-points can split them, and can lower the point group too. Wavenumbers are harmonic unless they're called anharmonic, and are for each element's commonest isotope. Whether a mode shows in infrared absorption or Raman scattering isn't calculated. A light atom's force constants and own wavenumbers are with every other atom held, along its three principal axes, and aren't lines of a spectrum. Its quartiles are those of the wavenumbers among which its kinetic energy along that axis is shared once all atoms move. Inside the host's bands these are rough, since they rest mostly on the perfect crystal's force constants, and are no sharp lines. A small v is a vacancy.", "notes": ["In the search this charge was stable over less than 0.15 eV of Fermi levels in HSE06, so it may not occur in equilibrium.", "In the run with a net spin of 3 μB the energy stopped changing before the density was self-consistent, so that energy is rough."], "structure_in_r²SCAN": {"shape": "One H lies between the sites, with 1 N at 1.04 Å and 4 In at 2.30 to 2.61 Å. One N lies 0.59 Å from a 4-fold site of P, with 1 H at 1.04 Å and 3 In at 2.24 Å. Those two atoms are 1.04 Å apart.", "point_group": "C3v", "atoms_Å": {"H#1": "0.000 0.000 0.000", "N#2": "-0.599 -0.599 0.599", "In#3": "1.006 -1.700 1.701", "In#4": "-1.699 -1.700 -1.006", "In#5": "-1.699 1.006 1.701", "P#6": "-0.307 -3.237 3.238", "P#7": "-3.236 -3.237 0.308", "P#8": "-3.236 -0.308 3.238", "In#9": "1.331 1.330 -1.329"}, "largest_force_left_eV/Å": 0.008}, "electrons_in_r²SCAN": {"net_spin_μB": 1, "moments_in_the_atoms'_spheres_μB": {"N#2": 0.07, "In#9": 0.2}, "least_gap_within_one_spin_at_the_k_point_eV": 0.81, "energies_of_other_net_spins_above_it_unrelaxed_with_64_sites_and_one_k_point_eV": {"3 μB": 2.03}}, "top_of_the_host's_phonon_bands_in_r²SCAN": "341 cm⁻¹, from the force constants of a perfect cell of 216 sites. Those lack the long-range field of the longest longitudinal optical waves, which may lie higher, or in a gap. Without that field a gap among the optical bands can also close, and a mode in it then isn't listed.", "local_modes": [{"r²SCAN_wavenumber_cm⁻¹": 3053, "degeneracy": 1, "lies": "795% above the host's phonon bands", "motion": "It mainly stretches N#2–H#1.", "shares_of_its_kinetic_energy": {"H#1": 0.93, "N#2": 0.07}, "moves_for_a_longest_of_1": {"H#1": "0.58 0.58 -0.58", "N#2": "-0.04 -0.04 0.04"}, "changes_of_bonds_with_those_moves": {"H#1–N#2": 1.07}, "direction_of_H#1's_move": "0° from a ⟨111⟩ direction", "isotopes_in_r²SCAN": [{"change": "D in place of H at H#1", "wavenumber_cm⁻¹": 2230, "shift_cm⁻¹": -822.9, "ratio_of_H's_to_D's": 1.369}, {"change": "¹⁵N in place of ¹⁴N at N#2", "wavenumber_cm⁻¹": 3046, "shift_cm⁻¹": -6.7}], "anharmonic_in_r²SCAN": {"fundamental_cm⁻¹": 2769, "change_from_the_harmonic_%": -9.3, "first_overtone_cm⁻¹": 5205, "fundamental_with_D_cm⁻¹": 2083, "ratio_of_H's_to_D's": 1.33, "change_in_N#2–H#1_in_Å_and_energy_in_eV": ["-0.276 2.621", "-0.138 0.441", "0.000 0.000", "0.138 0.215", "0.276 0.597", "0.414 0.928", "0.552 1.173", "0.690 1.425"]}, "by_method_with_64_sites_and_one_k_point_cm⁻¹": {"r²SCAN": 3052, "HSE06": 3179, "PBEsol": 3000, "RPBE": 3036}, "methods'_range_as_%_of_their_mean": 5.8}, {"r²SCAN_wavenumber_cm⁻¹": 877, "degeneracy": 2, "split_in_this_cell_into_cm⁻¹": [877, 877], "lies": "157% above the host's phonon bands", "motion": "H#1 moves across its bond to N#2: a bend, or wag.", "shares_of_its_kinetic_energy": {"H#1": 0.95, "N#2": 0.04}, "isotopes_in_r²SCAN": [{"change": "D in place of H at H#1", "wavenumber_cm⁻¹": 639, "shift_cm⁻¹": -237.8, "ratio_of_H's_to_D's": 1.372}, {"change": "¹⁵N in place of ¹⁴N at N#2", "wavenumber_cm⁻¹": 876, "shift_cm⁻¹": -1.2}], "by_method_with_64_sites_and_one_k_point_cm⁻¹": {"r²SCAN": 882, "HSE06": 892, "PBEsol": 833, "RPBE": 836}, "methods'_range_as_%_of_their_mean": 6.8}, {"r²SCAN_wavenumber_cm⁻¹": 438, "degeneracy": 2, "split_in_this_cell_into_cm⁻¹": [438, 438], "lies": "28% above the host's phonon bands", "shares_of_its_kinetic_energy": {"N#2": 0.89, "H#1": 0.04}, "isotopes_in_r²SCAN": [{"change": "D in place of H at H#1", "wavenumber_cm⁻¹": 427, "shift_cm⁻¹": -11.4, "ratio_of_H's_to_D's": 1.027}, {"change": "¹⁵N in place of ¹⁴N at N#2", "wavenumber_cm⁻¹": 425, "shift_cm⁻¹": -13.3}], "by_method_with_64_sites_and_one_k_point_cm⁻¹": {"r²SCAN": 433, "HSE06": 447, "PBEsol": 418, "RPBE": 429}, "methods'_range_as_%_of_their_mean": 6.6}, {"r²SCAN_wavenumber_cm⁻¹": 361, "degeneracy": 1, "lies": "6% above the host's phonon bands, but so near them that the longest longitudinal optical waves, which the cell lacks, may reach it", "shares_of_its_kinetic_energy": {"N#2": 0.54, "P#6": 0.12, "P#8": 0.11, "P#7": 0.11, "H#1": 0.04}, "moves_for_a_longest_of_1": {"H#1": "0.57 0.57 -0.57", "N#2": "0.58 0.58 -0.58", "P#6": "0.17 -0.18 0.19", "P#7": "-0.18 -0.19 -0.16", "P#8": "-0.18 0.16 0.19"}, "changes_of_bonds_with_those_moves": {"N#2–In#3": 0.18, "N#2–In#5": 0.18, "N#2–In#4": 0.18}, "direction_of_N#2's_move": "0° from a ⟨111⟩ direction", "isotopes_in_r²SCAN": [{"change": "D in place of H at H#1", "wavenumber_cm⁻¹": 355, "shift_cm⁻¹": -5.8, "ratio_of_H's_to_D's": 1.016}, {"change": "¹⁵N in place of ¹⁴N at N#2", "wavenumber_cm⁻¹": 355, "shift_cm⁻¹": -5.8}]}], "light_atoms_in_r²SCAN": [{"atom": "H#1", "neighbours_Å": {"N#2": 1.037}, "principal_axes": [{"axis": "-0.58 -0.58 0.58", "force_constant_eV/Å²": 32.3, "own_wavenumber_cm⁻¹": 2952, "quartiles_cm⁻¹": [3050, 3050, 3050]}, {"axis": "-0.64 0.76 0.11", "force_constant_eV/Å²": 2.75, "own_wavenumber_cm⁻¹": 861, "quartiles_cm⁻¹": [880, 880, 880]}, {"axis": "0.50 0.31 0.81", "force_constant_eV/Å²": 2.75, "own_wavenumber_cm⁻¹": 861, "quartiles_cm⁻¹": [880, 880, 880]}], "harmonic_zero_point_energy_saved_by_D_meV": 83}, {"atom": "N#2", "neighbours_Å": {"H#1": 1.037, "In#3": 2.236, "In#5": 2.236, "In#4": 2.236}, "principal_axes": [{"axis": "-0.58 -0.58 0.58", "force_constant_eV/Å²": 37.0, "own_wavenumber_cm⁻¹": 848, "quartiles_cm⁻¹": [320, 360, 360]}, {"axis": "0.19 0.60 0.78", "force_constant_eV/Å²": 10.6, "own_wavenumber_cm⁻¹": 455, "quartiles_cm⁻¹": [440, 440, 440]}, {"axis": "-0.80 0.56 -0.24", "force_constant_eV/Å²": 10.6, "own_wavenumber_cm⁻¹": 454, "quartiles_cm⁻¹": [440, 440, 440]}]}], "bonds_by_method_with_64_sites_and_one_k_point_Å": {"H#1–N#2": {"r²SCAN": 1.038, "HSE06": 1.031, "PBEsol": 1.049, "RPBE": 1.042}}, "host_crystal": {"primitive_cell_Å": ["2.9534 -2.9534 0.0000", "-2.9534 0.0000 -2.9533", "2.9534 2.9534 0.0000"], "supercell_matrices": {"64 sites": [[-2, -4, -2], [-2, 0, 2], [-2, 0, -2]]}}, "run_times": ["r²SCAN relaxation, force constants and local modes, in VASP, in the small cell, on a 2×2×2 k-mesh (65 atoms): 9,499 s on 32 vCPUs (AMD EPYC).", "r²SCAN relaxation and displacements, in VASP, in the small cell (65 atoms): 2,136 s on 16 vCPUs (AMD EPYC).", "HSE06 relaxation and displacements, in VASP, in the small cell (65 atoms): 4,286 s on 32 vCPUs (AMD EPYC).", "PBEsol relaxation and displacements, in VASP, in the small cell (65 atoms): 685 s on 16 vCPUs (AMD EPYC).", "RPBE relaxation and displacements, in VASP, in the small cell (65 atoms): 1,449 s on 16 vCPUs (AMD EPYC).", "r²SCAN single point at another spin, in VASP, in the small cell (65 atoms): 283 s on 16 vCPUs (Intel Xeon)."]}